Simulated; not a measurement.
{"series": "Ordered monolayers: O–H* + R–SiMe₂(NMe₂) → O–SiMe₂R* + HNMe₂; 4H-SiC(0001), with one OH on each top Si atom; 3.05 molecules per nm²", "what_changes": "the tail", "about": "These values are gathered from the members' own records, and the series may have further members that aren't given here. A pair of members is compared in the methods that have both. The methods disagree on it if two put it in opposite orders, each by more than any stated margin, and it's otherwise too close to tell if one is within that margin. Signs are counted likewise. A percentage is null where the mean size is within the margin. Agreement between methods doesn't show that they're right.", "quantities": [{"quantity": "the energy of the equation, per molecule, in eV", "methods_and_checks": ["Plane-wave PAW DFT in VASP 6.6.1, at 0 K with no vibrations. rev-vdW-DF2 relaxed the structures, and r²SCAN+rVV10, optB88-vdW and BEEF-vdW are single points on those. These calculations missed our marks against measured monolayers, as their changes of work function are off by 69 to 87%, mostly too negative, and their energies are unchecked. A second, harder search of 55 random layers found a packing over 0.1 eV lower for 3 of them, by up to 0.3 eV (16%). It moved their changes of work function, which depend strongly on the packing, by about 0.14 eV (12%) on average, and by up to 1.6 eV."], "members": [{"member": "R = ethyl", "rev-vdW-DF2": -0.39, "r²SCAN+rVV10": -0.49, "optB88-vdW": -0.61, "BEEF-vdW": -0.14}, {"member": "R = butyl", "rev-vdW-DF2": -0.37, "r²SCAN+rVV10": -0.46, "optB88-vdW": -0.64, "BEEF-vdW": -0.09}, {"member": "R = 1H,1H,2H,2H-perfluorohexyl", "rev-vdW-DF2": -0.5, "r²SCAN+rVV10": -0.63, "optB88-vdW": -0.88, "BEEF-vdW": -0.3}, {"member": "R = pentafluorophenyl", "note": "This layer is overcrowded: in rev-vdW-DF2 that of 2.04 per nm², at -0.14 eV a molecule, is lower even per area.", "rev-vdW-DF2": 0.43, "r²SCAN+rVV10": 0.26, "optB88-vdW": 0.11, "BEEF-vdW": 0.88}, {"member": "R = phenyl", "note": "This layer is overcrowded: in rev-vdW-DF2 that of 2.04 per nm², at -0.48 eV a molecule, is lower even per area.", "rev-vdW-DF2": 0.0, "r²SCAN+rVV10": -0.11, "optB88-vdW": -0.27, "BEEF-vdW": 0.45}, {"member": "R = benzyl", "rev-vdW-DF2": -0.48, "r²SCAN+rVV10": -0.6, "optB88-vdW": -0.76, "BEEF-vdW": -0.17}, {"member": "R = octyl", "rev-vdW-DF2": -0.6, "r²SCAN+rVV10": -0.69, "optB88-vdW": -0.99, "BEEF-vdW": -0.33}, {"member": "R = 1H,1H,2H,2H-perfluorodecyl", "rev-vdW-DF2": -0.76, "r²SCAN+rVV10": -0.98, "optB88-vdW": -1.32, "BEEF-vdW": -0.66}, {"member": "R = 11-aminoundecyl", "rev-vdW-DF2": -0.91, "r²SCAN+rVV10": -0.98, "optB88-vdW": -1.43, "BEEF-vdW": -0.6}, {"member": "R = 11-hydroxyundecyl", "rev-vdW-DF2": -0.88, "r²SCAN+rVV10": -0.95, "optB88-vdW": -1.38, "BEEF-vdW": -0.61}, {"member": "R = undec-10-enyl", "rev-vdW-DF2": -0.85, "r²SCAN+rVV10": -0.91, "optB88-vdW": -1.34, "BEEF-vdW": -0.5}, {"member": "R = undecyl", "rev-vdW-DF2": -0.81, "r²SCAN+rVV10": -0.87, "optB88-vdW": -1.29, "BEEF-vdW": -0.52}, {"member": "R = 12,12,12-trifluorododecyl", "rev-vdW-DF2": -0.93, "r²SCAN+rVV10": -0.99, "optB88-vdW": -1.47, "BEEF-vdW": -0.62}, {"member": "R = biphenyl-4-yl", "note": "This layer is overcrowded: in rev-vdW-DF2 that of 2.04 per nm², at -0.69 eV a molecule, is lower even per area.", "rev-vdW-DF2": -0.32, "r²SCAN+rVV10": -0.43, "optB88-vdW": -0.7, "BEEF-vdW": 0.2}, {"member": "R = dodecyl", "rev-vdW-DF2": -0.89, "r²SCAN+rVV10": -0.96, "optB88-vdW": -1.41, "BEEF-vdW": -0.61}, {"member": "R = octadecyl", "rev-vdW-DF2": -1.36, "r²SCAN+rVV10": -1.39, "optB88-vdW": -2.07, "BEEF-vdW": -1.0}], "agreement": {"margin": 0.1, "all methods": {"on_each_member's_sign": {"agree": 13, "disagree": 2, "too_close_to_tell": 1}, "on_each_pair's_order": {"agree": 90, "disagree": 0, "too_close_to_tell": 30}}, "r²SCAN+rVV10 against rev-vdW-DF2": {"on_each_member's_sign": {"agree": 15, "disagree": 0, "too_close_to_tell": 1}, "on_each_pair's_order": {"agree": 93, "disagree": 0, "too_close_to_tell": 27}, "mean_difference": -0.0975, "mean_absolute_difference_as_percent_of_the_mean_size": 14.9, "mean_absolute_difference_in_changes_between_members_as_percent_of_their_mean_size": 10.9}, "optB88-vdW against rev-vdW-DF2": {"on_each_member's_sign": {"agree": 15, "disagree": 0, "too_close_to_tell": 1}, "on_each_pair's_order": {"agree": 95, "disagree": 0, "too_close_to_tell": 25}, "mean_difference": -0.427, "mean_absolute_difference_as_percent_of_the_mean_size": 65.2, "mean_absolute_difference_in_changes_between_members_as_percent_of_their_mean_size": 33.1}, "BEEF-vdW against rev-vdW-DF2": {"on_each_member's_sign": {"agree": 13, "disagree": 1, "too_close_to_tell": 2}, "on_each_pair's_order": {"agree": 92, "disagree": 0, "too_close_to_tell": 28}, "mean_difference": 0.312, "mean_absolute_difference_as_percent_of_the_mean_size": 47.7, "mean_absolute_difference_in_changes_between_members_as_percent_of_their_mean_size": 23.7}}}, {"quantity": "the change of work function, in eV", "methods_and_checks": ["Plane-wave PAW DFT in VASP 6.6.1, at 0 K with no vibrations. rev-vdW-DF2 relaxed the structures, and r²SCAN+rVV10, optB88-vdW and BEEF-vdW are single points on those. These calculations missed our marks against measured monolayers, as their changes of work function are off by 69 to 87%, mostly too negative, and their energies are unchecked. A second, harder search of 55 random layers found a packing over 0.1 eV lower for 3 of them, by up to 0.3 eV (16%). It moved their changes of work function, which depend strongly on the packing, by about 0.14 eV (12%) on average, and by up to 1.6 eV."], "members": [{"member": "R = ethyl", "rev-vdW-DF2": -0.35, "r²SCAN+rVV10": -0.32, "optB88-vdW": -0.33, "BEEF-vdW": -0.32}, {"member": "R = butyl", "rev-vdW-DF2": -0.26, "r²SCAN+rVV10": -0.23, "optB88-vdW": -0.25, "BEEF-vdW": -0.23}, {"member": "R = 1H,1H,2H,2H-perfluorohexyl", "rev-vdW-DF2": 1.11, "r²SCAN+rVV10": 1.15, "optB88-vdW": 1.12, "BEEF-vdW": 1.15}, {"member": "R = pentafluorophenyl", "note": "This layer is overcrowded: in rev-vdW-DF2 that of 2.04 per nm², at -0.14 eV a molecule, is lower even per area.", "rev-vdW-DF2": 1.01, "r²SCAN+rVV10": 1.02, "optB88-vdW": 1.03, "BEEF-vdW": 1.07}, {"member": "R = phenyl", "note": "This layer is overcrowded: in rev-vdW-DF2 that of 2.04 per nm², at -0.48 eV a molecule, is lower even per area.", "rev-vdW-DF2": -0.35, "r²SCAN+rVV10": -0.33, "optB88-vdW": -0.34, "BEEF-vdW": -0.32}, {"member": "R = benzyl", "rev-vdW-DF2": -0.19, "r²SCAN+rVV10": -0.15, "optB88-vdW": -0.18, "BEEF-vdW": -0.15}, {"member": "R = octyl", "rev-vdW-DF2": -0.33, "r²SCAN+rVV10": -0.3, "optB88-vdW": -0.33, "BEEF-vdW": -0.3}, {"member": "R = 1H,1H,2H,2H-perfluorodecyl", "rev-vdW-DF2": 0.97, "r²SCAN+rVV10": 1.01, "optB88-vdW": 0.98, "BEEF-vdW": 1.01}, {"member": "R = 11-aminoundecyl", "rev-vdW-DF2": -0.85, "r²SCAN+rVV10": -0.83, "optB88-vdW": -0.84, "BEEF-vdW": -0.8}, {"member": "R = 11-hydroxyundecyl", "rev-vdW-DF2": -0.58, "r²SCAN+rVV10": -0.56, "optB88-vdW": -0.57, "BEEF-vdW": -0.54}, {"member": "R = undec-10-enyl", "rev-vdW-DF2": 0.0, "r²SCAN+rVV10": 0.04, "optB88-vdW": 0.01, "BEEF-vdW": 0.02}, {"member": "R = undecyl", "rev-vdW-DF2": -0.56, "r²SCAN+rVV10": -0.53, "optB88-vdW": -0.55, "BEEF-vdW": -0.54}, {"member": "R = 12,12,12-trifluorododecyl", "rev-vdW-DF2": 1.12, "r²SCAN+rVV10": 1.16, "optB88-vdW": 1.13, "BEEF-vdW": 1.15}, {"member": "R = biphenyl-4-yl", "note": "This layer is overcrowded: in rev-vdW-DF2 that of 2.04 per nm², at -0.69 eV a molecule, is lower even per area.", "rev-vdW-DF2": -0.3, "r²SCAN+rVV10": -0.28, "optB88-vdW": -0.29, "BEEF-vdW": -0.27}, {"member": "R = dodecyl", "rev-vdW-DF2": -0.33, "r²SCAN+rVV10": -0.3, "optB88-vdW": -0.32, "BEEF-vdW": -0.3}, {"member": "R = octadecyl", "rev-vdW-DF2": -0.44, "r²SCAN+rVV10": -0.41, "optB88-vdW": -0.43, "BEEF-vdW": -0.41}], "agreement": {"margin": 0.3, "all methods": {"on_each_member's_sign": {"agree": 10, "disagree": 0, "too_close_to_tell": 6}, "on_each_pair's_order": {"agree": 67, "disagree": 0, "too_close_to_tell": 53}}, "r²SCAN+rVV10 against rev-vdW-DF2": {"on_each_member's_sign": {"agree": 10, "disagree": 0, "too_close_to_tell": 6}, "on_each_pair's_order": {"agree": 67, "disagree": 0, "too_close_to_tell": 53}, "mean_difference": 0.0294, "mean_absolute_difference_as_percent_of_the_mean_size": 5.4, "mean_absolute_difference_in_changes_between_members_as_percent_of_their_mean_size": 1.5}, "optB88-vdW against rev-vdW-DF2": {"on_each_member's_sign": {"agree": 12, "disagree": 0, "too_close_to_tell": 4}, "on_each_pair's_order": {"agree": 67, "disagree": 0, "too_close_to_tell": 53}, "mean_difference": 0.0106, "mean_absolute_difference_as_percent_of_the_mean_size": 1.9, "mean_absolute_difference_in_changes_between_members_as_percent_of_their_mean_size": 0.5}, "BEEF-vdW against rev-vdW-DF2": {"on_each_member's_sign": {"agree": 10, "disagree": 0, "too_close_to_tell": 6}, "on_each_pair's_order": {"agree": 67, "disagree": 0, "too_close_to_tell": 53}, "mean_difference": 0.0344, "mean_absolute_difference_as_percent_of_the_mean_size": 6.3, "mean_absolute_difference_in_changes_between_members_as_percent_of_their_mean_size": 1.5}}}]}